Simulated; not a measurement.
{"material": "Fddd Ag₂SeO₄(111) on P6₃/mmc CaIn₂P₂(0001)", "family": "junctions of semiconductors and insulators", "design": {"substrate": "CaIn2P2", "film": "Ag2SeO4", "fit": 1}, "method": "One abrupt interface between two stoichiometric slabs in vacuum, at 0 K, with the film strained to the substrate. Indices are on the axes of each space group's standard setting. Each crystal was relaxed beforehand in r²SCAN+rVV10 in VASP. The learned potential PET-MAD ranked its faces and endings, and with D3 chose the arrangement, and but for magnetic metals and some other magnets set the film's thinning and inner displacements and each slab's far face, which DFT holds as they are. r²SCAN+rVV10 in our DFT code (PAW, 480 eV, dipole correction) relaxed up to 6 Å on each side of the interface, and the same atoms of each slab alone, for up to three pairs of endings. The values are those of the pair with the highest work of separation less the cost of its two cuts, which is the potential's less what the bare slabs gain in DFT. Band edges are those of the unstrained bulk crystals in HSE06, plus any spin–orbit shift from r²SCAN in VASP, lined up by the atoms' potentials in each slab's middle, and followed to the interface along any field there.", "check_against_measurements": {"summary": "The valence offsets were compared with published measurements on 103 pairs, whatever face was measured, and the conduction offsets on 40, many of them derived from measured gaps. They were 0.91 and 0.93 eV off (root mean square). Half of the valence offsets were within 0.38 eV, but 19 missed by over 1 eV, and the worst by 3.9 eV. Sorted afterwards, those with a face that is said to be made neutral by a partly filled plane, or with a warning of a field, did no better than predicting no change, and those with a gap of over 6 eV were about 1.2 eV off. The work and the dipole are unchecked. About a fifth of the library was added after this comparison: most of its magnets, ordered alloys and semimetals, every crystal of over 24 atoms, and those with Pr, Nd or a noble gas.", "properties": {"valence offset": {"bar": "missed, with a mean error in a change of 0.92 eV, against a bar of 0.35 and 1.76 for predicting no change", "least_change_taken_as_resolved": "0.95 eV"}, "conduction offset": {"bar": "missed, with a mean error in a change of 0.70 eV, against a bar of 0.35 and 1.42 for predicting no change", "least_change_taken_as_resolved": "0.95 eV"}}}, "known_limit": "Our DFT code often warns that a k-mesh, which is shifted off Γ, lacks the crystal's symmetry. For 107 bulk crystals with that warning, the HSE06 gaps were within 0.1 eV of VASP's. Its effect on the slabs is untested.", "warnings": ["Nothing tests how far the two crystals would react in time, or whether this interface could be grown. Other faces, endings or oxygen contents can give very different values."], "caution": "Some of these results are doubtful; see the notes after them.", "substrate": {"formula": "CaIn2P2", "space_group": "P6_3/mmc", "lattice_lengths_A": [4.036, 4.036, 17.422], "face": "(0001)", "cells_in_the_ending": 1, "outer_planes_before_relaxing": "In, P at 1.2 Å, Ca at 3.0 Å", "on_the_relaxed_bare_face": "each element's outermost atom lies at a depth of 0.0 Å for In, 1.6 Å for P and 3.5 Å for Ca", "hse06_gap_eV": 1.14, "r2scan_rvv10_gap_without_spin_orbit_coupling_eV": 0.86, "spin_orbit_coupling_included": true, "bare_ionisation_energy_eV": 4.49, "bare_electron_affinity_eV": 3.35}, "film": {"formula": "Ag2SeO4", "space_group": "Fddd", "lattice_lengths_A": [5.957, 10.39, 12.924], "face": "(111)", "cells_in_the_ending": 1, "outer_planes_before_relaxing": "Ag, O₂ at 0.8 Å, AgO at 1.2 Å, SeO at 1.5 Å", "on_the_relaxed_bare_face": "each element's outermost atom lies at a depth of 0.0 Å for O, 0.2 Å for Ag and 1.0 Å for Se", "note": "The lattice lengths are the unstrained crystal's, and the bare levels the strained film's.", "hse06_gap_eV": 2.03, "r2scan_rvv10_gap_without_spin_orbit_coupling_eV": 0.72, "spin_orbit_coupling_included": true, "bare_ionisation_energy_eV": 6.76, "bare_electron_affinity_eV": 4.72}, "fit": "2 cells of Ag₂SeO₄(111) on 6 of CaIn₂P₂(0001), with [01-1] along [11-20], in 84.6 Å² and 230 atoms; the film is strained by +4.6% and −2.9% in the plane and −0.8% along its normal", "values": {"valence_offset_eV": -1.97, "conduction_offset_eV": -1.08, "work_of_separation_J_per_m2": 1.2, "shortest_distance_across_A": 2.24, "interface_dipole_eV": 0.3, "alignment": "staggered (type II), with the lower conduction edge in Ag₂SeO₄ and the higher valence edge in CaIn₂P₂"}, "standard_errors": {"valence_offset_eV": 0.2, "conduction_offset_eV": 0.2, "interface_dipole_eV": 0.2}, "definitions": {"valence_offset_eV": "The film's valence edge less the substrate's.", "conduction_offset_eV": "The film's conduction edge less the substrate's.", "work_of_separation_J_per_m2": "The energy to part the interface into two relaxed slabs, with the film still strained.", "shortest_distance_across_A": "The shortest distance between an atom of the substrate and one of the film.", "interface_dipole_eV": "How far joining raises the film's levels against the substrate's, from where a common vacuum level puts them.", "standard_errors": "Rough allowances for tied endings, a field in a slab, charge in r²SCAN's bands or a semimetal's gap on the k-mesh. They aren't statistical, and leave out the method's own error."}, "search": ["the learned potential PET-MAD, with D3's dispersion, relaxed 32 placings, and has a work of separation of 1.24 J/m² for this one", "CaIn₂P₂ ends, before relaxing and in one cell of its face, in In, P at 1.2 Å, Ca at 3.0 Å", "Ag₂SeO₄ ends, before relaxing and in one cell of its face, in Ag, O₂ at 0.8 Å, AgO at 1.2 Å, SeO at 1.5 Å"], "other_endings": [], "bonding": "shortest distance across 2.24 Å (O–In, the film's atom first); contacts within 1.17 times their covalent radii and 0.7 Å of both atoms' shortest: O–In 3.5 per nm² at 2.24–2.26 Å, Ag–P 1.2 per nm² at 2.50 Å, Ag–In 7.1 per nm² at 2.66–2.82 Å", "structure": {"cell_A": [[-8.071, 0.0, 0.0], [2.018, -10.485, 0.0], [0.0, 0.0, 61.44]], "symbols": "In P Ca P In In P Ca P In In P Ca P In In P Ca P In In P Ca P In In P Ca P In In P Ca P In In P Ca P In In P Ca P In In P Ca P In In P Ca P In In P Ca P In In P Ca P In In P Ca P In In P Ca P In In P Ca P In In P Ca P In In P Ca P In Ag O O O Ag O Se Se O Ag O O O Ag Ag O O O Ag O Se Se O Ag O O O Ag Ag O O O Ag O Se Se O Ag O O O Ag Ag O O O Ag O Se Se O Ag O O O Ag Ag O O O Ag O Se Se O Ag O O O Ag Ag O O O Ag O Se Se O Ag O O O Ag Ag O O O Ag O Se Se O Ag O O O Ag Ag O O O Ag O Se Se O Ag O O O Ag Ag O O O Ag O Se Se O Ag O O O Ag Ag O O O Ag O Se Se O Ag O O O Ag", "substrate_atoms": 90, "positions_from_the_learned_potential_A": [[-2.02, -5.83, 6.93], [-4.03, -4.66, 8.19], [-4.03, -6.99, 9.91], [-2.02, -5.82, 11.73], [-4.04, -4.66, 12.91], [-4.04, -4.66, 15.69], [-2.02, -5.82, 16.86], [-4.04, -6.99, 18.65], [-4.04, -4.66, 20.44], [-2.02, -5.82, 21.62], [-2.02, -5.82, 24.4], [-4.04, -4.66, 25.58], [-3.99, -6.98, 27.39], [-2.04, -5.79, 29.27], [-4.06, -4.67, 30.54], [-4.04, -2.33, 6.93], [-6.05, -1.16, 8.19], [-6.05, -3.49, 9.91], [-4.04, -2.33, 11.73], [-6.05, -1.16, 12.91], [-6.05, -1.16, 15.69], [-4.04, -2.33, 16.86], [-6.05, -3.49, 18.65], [-6.05, -1.16, 20.44], [-4.04, -2.33, 21.62], [-4.04, -2.33, 24.4], [-6.05, -1.16, 25.58], [-6.05, -3.51, 27.28], [-4.13, -2.34, 29.05], [-6.07, -1.1, 30.4], [-6.05, -5.83, 6.93], [0.0, -4.66, 8.19], [0.0, -6.99, 9.91], [-6.05, -5.82, 11.73], [-0.0, -4.66, 12.91], [-0.0, -4.66, 15.69], [-6.05, -5.82, 16.86], [-0.0, -6.99, 18.65], [-0.0, -4.66, 20.44], [-6.05, -5.82, 21.62], [-6.05, -5.82, 24.4], [-0.0, -4.66, 25.58], [-0.05, -6.98, 27.42], [-6.05, -5.79, 28.96], [0.12, -4.7, 30.38], [-0.0, -2.33, 6.93], [-2.02, -1.16, 8.19], [-2.02, -3.49, 9.91], [-0.0, -2.33, 11.73], [-2.02, -1.16, 12.91], [-2.02, -1.16, 15.69], [-0.0, -2.33, 16.86], [-2.02, -3.49, 18.65], [-2.02, -1.16, 20.44], [-0.0, -2.33, 21.62], [-0.0, -2.33, 24.4], [-2.02, -1.16, 25.58], [-2.03, -3.54, 27.38], [0.09, -2.34, 29.11], [-2.04, -1.37, 29.99], [-0.0, -9.32, 6.93], [-2.02, -8.15, 8.19], [-2.02, -10.48, 9.91], [-0.0, -9.32, 11.73], [-2.02, -8.15, 12.91], [-2.02, -8.15, 15.69], [-0.0, -9.32, 16.86], [-4.04, -0.0, 18.65], [-2.02, -8.15, 20.44], [-0.0, -9.32, 21.62], [-0.0, -9.32, 24.4], [-2.02, -8.15, 25.58], [-2.02, -10.46, 27.37], [-0.03, -9.3, 29.39], [-2.1, -7.98, 30.76], [-4.04, -9.32, 6.93], [-6.05, -8.15, 8.19], [-6.05, -10.48, 9.91], [-4.04, -9.32, 11.73], [-6.05, -8.15, 12.91], [-6.05, -8.15, 15.69], [-4.04, -9.32, 16.86], [0.0, 0.0, 18.65], [-6.05, -8.15, 20.44], [-4.04, -9.32, 21.62], [-4.04, -9.32, 24.4], [-6.05, -8.15, 25.58], [-6.04, -10.47, 27.36], [-3.98, -9.33, 29.17], [-5.9, -8.0, 30.11], [-5.43, -8.58, 54.34], [-4.95, -6.26, 54.13], [-7.38, -0.31, 54.51], [0.49, -7.94, 53.65], [-1.25, -9.61, 53.51], [-3.05, -7.96, 53.41], [-0.37, -1.08, 53.52], [0.46, -7.21, 52.16], [-4.87, -0.34, 52.27], [-4.43, -9.1, 51.74], [-0.32, -0.4, 52.0], [-5.77, -2.74, 51.28], [-6.16, -7.41, 51.36], [-5.4, -5.02, 50.81], [-7.63, -1.91, 50.16], [-4.81, -9.57, 49.5], [-2.1, -9.48, 49.26], [-1.42, -1.04, 49.03], [-6.49, -7.93, 48.98], [-5.49, -1.3, 48.72], [-3.5, -10.12, 48.64], [-1.51, -0.5, 47.46], [0.48, -9.32, 47.37], [-6.59, -2.69, 47.11], [-3.59, -9.58, 47.06], [-5.94, -6.38, 46.83], [-0.2, -1.05, 46.6], [-5.49, -8.74, 46.05], [-4.45, -0.32, 45.28], [-6.73, -2.77, 44.74], [1.03, -7.92, 44.5], [-4.35, -9.96, 44.27], [-0.34, -1.12, 44.22], [-0.35, -10.22, 43.96], [-0.37, -8.55, 43.87], [-4.44, -9.43, 42.69], [-4.46, -7.76, 42.61], [-6.49, -6.37, 42.35], [-5.5, -2.78, 42.3], [-5.84, -10.07, 42.07], [-3.13, -9.97, 41.83], [-7.41, -1.93, 41.29], [0.69, -9.25, 40.52], [-6.63, -6.45, 39.98], [-0.89, -1.12, 39.74], [-6.27, -3.16, 39.51], [-3.26, -10.05, 39.46], [-5.29, -8.66, 39.2], [-5.31, -6.99, 39.11], [-6.36, -2.63, 37.93], [-6.38, -0.96, 37.85], [1.68, -10.05, 37.59], [-5.4, -6.46, 37.54], [-2.71, -8.5, 37.31], [-0.0, -8.41, 37.07], [-4.37, -0.42, 36.45], [-4.55, -8.15, 35.97], [-0.54, -0.73, 34.89], [-5.98, -0.0, 34.61], [-6.21, -8.4, 34.39], [-0.24, -9.47, 35.17], [-6.9, -2.56, 34.08], [-7.24, -0.94, 34.01], [-6.41, -7.2, 33.27], [-1.0, -10.37, 33.24], [-3.18, -8.94, 33.01], [-7.47, -0.49, 32.38], [0.3, -7.48, 32.38], [-5.15, -7.37, 32.14], [0.72, -9.78, 31.76], [-2.4, -3.34, 54.34], [-1.92, -1.01, 54.13], [-2.33, -5.55, 54.51], [-4.56, -2.7, 53.65], [-6.29, -4.37, 53.51], [-0.02, -2.71, 53.41], [-3.4, -6.33, 53.52], [-4.59, -1.97, 52.16], [0.17, -5.59, 52.27], [-1.41, -3.86, 51.74], [-3.35, -5.64, 52.0], [-0.72, -7.98, 51.28], [-3.13, -2.17, 51.36], [-0.36, -10.26, 50.81], [-2.59, -7.15, 50.16], [-1.78, -4.33, 49.5], [-7.14, -4.24, 49.26], [-4.45, -6.28, 49.03], [-3.46, -2.68, 48.98], [-0.45, -6.54, 48.72], [-0.47, -4.87, 48.64], [-4.54, -5.75, 47.46], [-4.56, -4.08, 47.37], [-1.54, -7.93, 47.11], [-0.56, -4.34, 47.06], [-2.91, -1.14, 46.83], [-3.23, -6.29, 46.6], [-2.47, -3.49, 46.05], [0.59, -5.56, 45.28], [-1.68, -8.01, 44.74], [-4.01, -2.68, 44.5], [-1.32, -4.72, 44.27], [-3.36, -6.37, 44.22], [-5.39, -4.98, 43.96], [-5.41, -3.31, 43.87], [-1.41, -4.19, 42.69], [-1.44, -2.52, 42.61], [-3.46, -1.13, 42.35], [-0.46, -8.02, 42.3], [-2.81, -4.82, 42.07], [-0.1, -4.73, 41.83], [-2.37, -7.18, 41.29], [-4.35, -4.0, 40.52], [-3.6, -1.21, 39.98], [-3.91, -6.36, 39.74], [-1.22, -8.4, 39.51], [-0.24, -4.81, 39.46], [-2.27, -3.42, 39.2], [-2.29, -1.75, 39.11], [-1.31, -7.87, 37.93], [-1.34, -6.2, 37.85], [-3.36, -4.81, 37.59], [-2.38, -1.22, 37.54], [0.31, -3.26, 37.31], [-5.05, -3.17, 37.07], [0.76, -5.59, 36.48], [-1.59, -2.84, 35.95], [-3.68, -5.79, 35.38], [-1.1, -4.96, 35.07], [-3.5, -2.26, 34.5], [-5.15, -4.01, 34.96], [-1.85, -7.56, 34.58], [-2.3, -5.98, 34.47], [-3.41, -1.49, 33.05], [-6.46, -5.74, 34.02], [-0.54, -4.1, 32.87], [-2.56, -5.47, 32.92], [-4.88, -1.51, 32.26], [-2.22, -2.18, 32.08], [-5.96, -3.86, 32.24]], "relaxed_positions_A": [[-2.02, -5.83, 6.93], [-4.03, -4.66, 8.19], [-4.03, -6.99, 9.91], [-2.02, -5.82, 11.73], [-4.04, -4.66, 12.91], [-4.04, -4.66, 15.69], [-2.02, -5.82, 16.86], [-4.04, -6.99, 18.65], [-4.04, -4.66, 20.44], [-2.02, -5.82, 21.62], [-2.02, -5.82, 24.4], [-4.04, -4.66, 25.58], [-3.99, -6.97, 27.39], [-2.04, -5.8, 29.25], [-3.99, -4.68, 30.63], [-4.04, -2.33, 6.93], [-6.05, -1.16, 8.19], [-6.05, -3.49, 9.91], [-4.04, -2.33, 11.73], [-6.05, -1.16, 12.91], [-6.05, -1.16, 15.69], [-4.04, -2.33, 16.86], [-6.05, -3.49, 18.65], [-6.05, -1.16, 20.44], [-4.04, -2.33, 21.62], [-4.04, -2.33, 24.4], [-6.05, -1.16, 25.58], [-6.04, -3.53, 27.3], [-4.07, -2.35, 28.99], [-5.97, -1.15, 30.26], [-6.05, -5.83, 6.93], [0.0, -4.66, 8.19], [0.0, -6.99, 9.91], [-6.05, -5.82, 11.73], [0.0, -4.66, 12.91], [0.0, -4.66, 15.69], [-6.05, -5.82, 16.86], [0.0, -6.99, 18.65], [0.0, -4.66, 20.44], [-6.05, -5.82, 21.62], [-6.05, -5.82, 24.4], [0.0, -4.66, 25.58], [-0.04, -6.97, 27.42], [-6.04, -5.79, 29.0], [0.06, -4.73, 30.39], [-0.0, -2.33, 6.93], [-2.02, -1.16, 8.19], [-2.02, -3.49, 9.91], [0.0, -2.33, 11.73], [-2.02, -1.16, 12.91], [-2.02, -1.16, 15.69], [0.0, -2.33, 16.86], [-2.02, -3.49, 18.65], [-2.02, -1.16, 20.44], [0.0, -2.33, 21.62], [0.0, -2.33, 24.4], [-2.02, -1.16, 25.58], [-2.02, -3.56, 27.37], [0.12, -2.33, 29.12], [-2.01, -1.36, 29.98], [-0.0, -9.32, 6.93], [-2.02, -8.15, 8.19], [-2.02, -10.48, 9.91], [0.0, -9.32, 11.73], [-2.02, -8.15, 12.91], [-2.02, -8.15, 15.69], [0.0, -9.32, 16.86], [-4.04, 0.0, 18.65], [-2.02, -8.15, 20.44], [0.0, -9.32, 21.62], [0.0, -9.32, 24.4], [-2.02, -8.15, 25.58], [-2.02, -10.46, 27.35], [-0.01, -9.29, 29.38], [-2.08, -7.99, 30.8], [-4.04, -9.32, 6.93], [-6.05, -8.15, 8.19], [-6.05, -10.48, 9.91], [-4.04, -9.32, 11.73], [-6.05, -8.15, 12.91], [-6.05, -8.15, 15.69], [-4.04, -9.32, 16.86], [0.0, 0.0, 18.65], [-6.05, -8.15, 20.44], [-4.04, -9.32, 21.62], [-4.04, -9.32, 24.4], [-6.05, -8.15, 25.58], [-6.03, -10.47, 27.33], [-3.97, -9.34, 29.17], [-5.89, -8.01, 30.12], [-5.47, -8.66, 54.35], [-5.0, -6.34, 54.14], [-7.43, -0.39, 54.52], [0.44, -8.02, 53.65], [-1.29, -9.69, 53.52], [-3.1, -8.04, 53.41], [-0.42, -1.16, 53.53], [0.41, -7.29, 52.16], [-4.92, -0.42, 52.27], [-4.48, -9.18, 51.75], [-0.37, -0.48, 52.01], [-5.81, -2.82, 51.29], [-6.21, -7.49, 51.37], [-5.45, -5.1, 50.82], [-7.68, -1.99, 50.17], [-4.85, -9.65, 49.5], [-2.14, -9.56, 49.27], [-1.47, -1.12, 49.04], [-6.54, -8.01, 48.99], [-5.54, -1.38, 48.73], [-3.54, -10.19, 48.64], [-1.56, -0.58, 47.46], [0.44, -9.4, 47.38], [-6.63, -2.77, 47.12], [-3.63, -9.66, 47.07], [-5.99, -6.46, 46.84], [-0.25, -1.13, 46.6], [-5.54, -8.82, 46.06], [-4.5, -0.4, 45.29], [-6.77, -2.85, 44.74], [0.98, -8.0, 44.51], [-4.4, -10.04, 44.28], [-0.38, -1.2, 44.23], [-0.39, -10.3, 43.97], [-0.42, -8.63, 43.88], [-4.49, -9.51, 42.7], [-4.51, -7.84, 42.62], [-6.54, -6.45, 42.36], [-5.55, -2.86, 42.3], [-5.89, -10.15, 42.08], [-3.17, -10.05, 41.84], [-7.46, -2.01, 41.3], [0.64, -9.33, 40.53], [-6.67, -6.53, 39.98], [-0.93, -1.2, 39.75], [-6.31, -3.24, 39.52], [-3.31, -10.13, 39.47], [-5.34, -8.74, 39.21], [-5.36, -7.07, 39.12], [-6.4, -2.71, 37.94], [-6.43, -1.04, 37.85], [1.64, -10.13, 37.6], [-5.45, -6.54, 37.54], [-2.76, -8.58, 37.31], [-0.05, -8.49, 37.08], [-4.4, -0.52, 36.43], [-4.47, -8.11, 35.86], [-0.54, -0.62, 35.18], [-6.0, 0.05, 34.71], [-6.25, -8.38, 34.48], [-0.36, -9.43, 35.1], [-6.98, -2.49, 34.27], [-7.3, -0.87, 34.19], [-6.48, -7.23, 33.32], [-1.01, -10.39, 33.22], [-3.19, -8.84, 33.08], [-7.63, -0.44, 32.61], [0.2, -7.54, 32.49], [-5.23, -7.42, 32.19], [0.7, -9.79, 31.73], [-2.45, -3.42, 54.35], [-1.97, -1.09, 54.14], [-2.38, -5.63, 54.52], [-4.61, -2.78, 53.65], [-6.34, -4.45, 53.52], [-0.07, -2.79, 53.41], [-3.44, -6.41, 53.53], [-4.63, -2.05, 52.16], [0.13, -5.67, 52.27], [-1.45, -3.94, 51.75], [-3.39, -5.72, 52.01], [-0.77, -8.06, 51.29], [-3.18, -2.25, 51.37], [-0.4, -10.34, 50.82], [-2.63, -7.23, 50.17], [-1.83, -4.41, 49.5], [-7.19, -4.32, 49.27], [-4.5, -6.36, 49.04], [-3.51, -2.76, 48.99], [-0.49, -6.62, 48.73], [-0.52, -4.95, 48.64], [-4.59, -5.83, 47.46], [-4.61, -4.16, 47.38], [-1.59, -8.01, 47.12], [-0.61, -4.42, 47.07], [-2.96, -1.22, 46.84], [-3.27, -6.37, 46.6], [-2.51, -3.57, 46.06], [0.55, -5.64, 45.29], [-1.73, -8.09, 44.74], [-4.06, -2.76, 44.51], [-1.37, -4.8, 44.28], [-3.41, -6.45, 44.23], [-5.44, -5.06, 43.97], [-5.46, -3.39, 43.88], [-1.46, -4.27, 42.7], [-1.48, -2.6, 42.62], [-3.51, -1.21, 42.36], [-0.51, -8.1, 42.3], [-2.86, -4.9, 42.08], [-0.15, -4.81, 41.84], [-2.42, -7.26, 41.3], [-4.4, -4.08, 40.53], [-3.65, -1.29, 39.98], [-3.96, -6.44, 39.75], [-1.27, -8.48, 39.52], [-0.28, -4.89, 39.47], [-2.31, -3.5, 39.21], [-2.33, -1.83, 39.12], [-1.36, -7.95, 37.94], [-1.38, -6.28, 37.85], [-3.41, -4.89, 37.6], [-2.42, -1.3, 37.54], [0.27, -3.34, 37.31], [-5.09, -3.25, 37.08], [0.74, -5.67, 36.44], [-1.58, -2.77, 35.86], [-3.69, -5.72, 35.42], [-1.1, -4.9, 35.15], [-3.57, -2.24, 34.47], [-5.18, -3.98, 34.85], [-1.86, -7.49, 34.7], [-2.29, -5.91, 34.53], [-3.5, -1.48, 33.01], [-6.48, -5.76, 34.05], [-0.55, -3.96, 32.86], [-2.55, -5.42, 32.99], [-4.99, -1.46, 32.27], [-2.33, -2.2, 32.05], [-6.02, -3.93, 32.17]], "largest_force_eV_per_A": 0.062}, "notes_on_the_results": {"warnings": ["Alone, the slab of CaIn₂P₂ has states deep in its gap, as a face that isn't fully reconstructed does. Its bare levels, the dipole and the work may therefore be far from a real surface's, and so may the line-up where the crystals hardly bond.", "In r²SCAN's narrower gaps the two crystals' bands overlap, so charge that passes between them may make the offsets too small.", "The joined cell has rearranged, moving an atom of Ag in Ag₂SeO₄ by 1.8 Å, and another search could end elsewhere.", "In the joined cell, through much of the slab of Ag₂SeO₄, some distances between neighbours have changed by about 0.3 Å beyond any strain, so it may no longer have the structure that is named."]}, "run_times": ["structure search with the learned potential PET-MAD and D3 (230 atoms): 577 s on 16 vCPUs (Intel Xeon).", "r²SCAN+rVV10 potentials and edges of a bulk crystal in our DFT code, 2 runs (10 to 14 atoms): 7 to 14 s each on 16 vCPUs (AMD EPYC, Intel Xeon).", "HSE06 band edges of a bulk crystal in our DFT code, 2 runs (10 to 14 atoms): 13 to 20 s each on 16 vCPUs (AMD EPYC, Intel Xeon).", "r²SCAN+rVV10 relaxation of a slab in our DFT code, 3 runs (90 to 230 atoms): 93 to 1,174 s each on 16 vCPUs (Intel Xeon).", "r²SCAN+rVV10 single point of a slab in our DFT code, 3 runs (90 to 230 atoms): 53 to 933 s each on 16 vCPUs (AMD EPYC, Intel Xeon)."]}